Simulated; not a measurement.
{"formula": "Ba2CdO2I2", "space_group": "C2/m", "property": "effective masses", "method": {"name": "r²SCAN+rVV10 without spin–orbit coupling or phonons, as the bare bands' conductivity masses, averaged over each edge's carriers at 300 K", "program": "The DFT code and BoltzTraP2 26.3.1", "known_error": "We have no test on bands as narrow as its holes', whose masses depend strongly on the functional, and whose real carriers often hop as small polarons, while in our tests the electrons' masses of 12 semiconductors were 8% off HSE06's."}, "notes": ["A carrier's mass is the harmonic mean over directions.", "The distance to the next band is the least at one k-point, among the states within 0.1 eV of the edge.", "Spin–orbit coupling on its heavy atoms can change the masses markedly.", "Coordinates of k are in the reciprocal axes of the conventional cell.", "The remaining notes are on the crystal's structure and ground state.", "The gap in r²SCAN+rVV10 is typically 20 to 30% too narrow, by our tests.", "With spin–orbit coupling a gap in r²SCAN+rVV10 is usually too narrow, so it needn't be nearer the real one than the gap without."], "caution": "Some of these results are doubtful; see the notes after them.", "values": {"electron_mass_mₑ": 0.42, "electron_masses_by_direction_mₑ": {"at 16° from the normal to the ab plane": 0.34, "along b": 0.4, "at 16° from a": 0.59}, "electron_density_of_states_mass_mₑ": 0.41, "effective_density_of_conduction_states_at_300_K_per_cm3": 6.6e+18, "conduction_bottom_at": "Γ", "distance_to_the_next_conduction_band_eV": 1.22, "hole_mass_mₑ": 3.0, "hole_masses_by_direction_mₑ": {"at 13° from [10−1]": 2.5, "along b": 2.7, "at 13° from [101]": 4.7}, "hole_density_of_states_mass_mₑ": 9.1, "effective_density_of_valence_states_at_300_K_per_cm3": 6.8e+20, "valence_top_at": "near k = (1, 0.14, −0.5)", "distance_to_the_next_valence_band_eV": 0.01}, "structure": {"cell": {"a": 12.687, "b": 4.35, "c": 8.545, "beta": 123.1}, "sites": [["Ba", "4i", 0.2002, 0, 0.7778], ["Cd", "2a", 0, 0, 0], ["O", "4i", 0.1809, 0, 0.0645], ["I", "4i", 0.4295, 0, 0.6571]], "relaxed_in": "r²SCAN+rVV10", "starting_structure": "a guess, made by putting other elements into another crystal's structure, and relaxing or resizing it with learned potentials"}, "ground_state": {"method": "r²SCAN+rVV10", "program": "dft", "energy_above_hull_meV_per_atom": 0, "magnetic_order": "none"}, "notes_on_the_results": {"notes": ["With spin–orbit coupling the valence top is at Γ, so the holes' masses may differ from these."]}, "run_times": {"this_property": ["r²SCAN+rVV10 single point with band energies, 2 runs (7 atoms, 60 k-points): 11 s (bands at 1 k-point) and 19 s (bands at 85 k-points) on 4 vCPUs (Intel Xeon).", "r²SCAN+rVV10 single point with band energies, 4 runs (7 atoms, 60 k-points): from 10 s (bands at 297 k-points) to 15 s (bands at 320 k-points) on 16 vCPUs (Intel Xeon), summing to 50 s.", "BoltzTraP2, band interpolation and Boltzmann transport (7 atoms, 6 bands, 611 irreducible k-points): 8 s on 4 vCPUs (AMD EPYC).", "Together these used 16 vCPU-minutes."]}}